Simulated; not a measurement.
{"material": "A monolayer of SnTe, of SnS's type, at +2% strain along x (with y held), with 180° walls", "series": ["180° walls in a monolayer of SnTe: the strain along x (with y held) changes"], "method": "Plane-wave PAW DFT in VASP, with static nuclei and no spin or spin–orbit coupling, for a free-standing layer. The layer's type of structure is assumed, and it may never have been made in that form. Stripes of the two polarities, with two uncharged walls along the first lattice vector, are relaxed in r²SCAN+rVV10, PBEsol and LDA, each on its own uniform layer's lattice, at 400 eV and 8×1 k-points in the wider cell. The starts aren't shaken, so a wall may be at a minimum or at the top of its barrier to motion, and no reconstruction was searched for. The FFT grids are set by hand, so that compared runs share them, and VASP warns wherever one is under its accurate size.", "definitions": "The layer has two puckered planes, in a rectangular cell of 4 atoms. Its polar shift is the metals' along x (armchair), against the chalcogens that they face across the layer. A wall's energy is half the stripes' over the uniform layer's in the same cell, per length, and is negative if stripes are preferred. It's a lone wall's only where the stripes reach nearly the whole uniform shift. Its width is twice the uniform shift over the steepest gradient between rows, and so can't be much under their spacing.", "known_errors": ["These walls weren't checked against measurements. Their energy follows the depth of the polar well, which differs widely between the methods."], "doubts": ["Some of these results are doubtful; see the notes after them."], "walls that start on a row with an upper metal, in a period of 6 cells": {"the_stripes_vanish_in": ["r²SCAN+rVV10", "PBEsol", "LDA"]}, "walls that start on a row with an upper metal, in a period of 10 cells": {"the_stripes_vanish_in": ["PBEsol", "LDA"], "energy_of_a_wall_meV_per_A": {"r²SCAN+rVV10": 30.62}, "width_A": {"r²SCAN+rVV10": 12.5}, "share_of_the_uniform_shift_that_the_stripes_reach": {"r²SCAN+rVV10": 0.91}, "r²SCAN+rVV10": {"distance_between_walls_A": 22.5, "polar_shift_of_each_row_A": [0.0, 0.103, 0.182, 0.231, 0.254, 0.262, 0.254, 0.231, 0.182, 0.103, 0.0, -0.103, -0.182, -0.231, -0.254, -0.262, -0.254, -0.231, -0.182, -0.103], "polar_shift_with_no_walls_A": 0.288}}, "walls that start between two rows, in a period of 6 cells": {"the_stripes_vanish_in": ["r²SCAN+rVV10", "PBEsol", "LDA"]}, "walls that start between two rows, in a period of 10 cells": {"the_stripes_vanish_in": ["PBEsol", "LDA"], "energy_of_a_wall_meV_per_A": {"r²SCAN+rVV10": 30.63}, "width_A": {"r²SCAN+rVV10": 12.0}, "share_of_the_uniform_shift_that_the_stripes_reach": {"r²SCAN+rVV10": 0.91}, "r²SCAN+rVV10": {"distance_between_walls_A": 22.5, "polar_shift_of_each_row_A": [-0.054, 0.054, 0.15, 0.214, 0.244, 0.261, 0.261, 0.244, 0.214, 0.15, 0.054, -0.054, -0.15, -0.214, -0.244, -0.261, -0.261, -0.244, -0.214, -0.15], "polar_shift_with_no_walls_A": 0.288}}, "lower_wall_in_the_wider_stripes": {"r²SCAN+rVV10": "too close to tell"}, "r²SCAN+rVV10_structure_of_the_wider_stripes_with_walls_on_a_row_with_an_upper_metal": {"cell_A": [[4.6972, 0.0, 0.0], [0.0, 45.0052, 0.0], [0.0, 0.0, 18.0]], "fractional_positions": {"Sn": "0.0424 0.0000 0.5752; 0.5675 0.0499 0.4247; 0.0878 0.0999 0.5758; 0.6014 0.1499 0.4238; 0.1086 0.2000 0.5764; 0.6109 0.2500 0.4235; 0.1086 0.3000 0.5764; 0.6014 0.3501 0.4238; 0.0878 0.4001 0.5758; 0.5675 0.4501 0.4247; 0.0424 0.5000 0.5752; 0.5172 0.5499 0.4247; 0.9970 0.5999 0.5758; 0.4834 0.6499 0.4238; 0.9762 0.7000 0.5764; 0.4739 0.7500 0.4235; 0.9762 0.8000 0.5764; 0.4834 0.8501 0.4238; 0.9970 0.9001 0.5758; 0.5172 0.9501 0.4247", "Te": "0.5455 0.0497 0.5847; 0.0424 0.0000 0.4152; 0.5522 0.1497 0.5839; 0.0490 0.0996 0.4158; 0.5551 0.2500 0.5836; 0.0544 0.1998 0.4163; 0.5522 0.3503 0.5839; 0.0544 0.3002 0.4163; 0.5455 0.4503 0.5847; 0.0490 0.4004 0.4158; 0.5393 0.5497 0.5847; 0.0424 0.5000 0.4152; 0.5326 0.6497 0.5839; 0.0358 0.5996 0.4158; 0.5297 0.7500 0.5836; 0.0304 0.6998 0.4163; 0.5326 0.8503 0.5839; 0.0304 0.8002 0.4163; 0.5393 0.9503 0.5847; 0.0358 0.9004 0.4158"}}, "notes_on_the_results": {"doubts": ["In PBEsol and LDA even the wider stripes vanish as they relax, so no wall is given. Stripes that were wider still might survive."]}, "run_times": ["r²SCAN+rVV10 relaxation in VASP, 11 runs (4 to 40 atoms): 463 to 7,234 s each on 32 vCPUs (AMD EPYC, Intel Xeon).", "r²SCAN+rVV10 relaxation in VASP, 5 runs (4 atoms): 272 to 4,839 s each on 16 vCPUs (AMD EPYC, Intel Xeon).", "PBEsol relaxation in VASP, 3 runs (4 atoms): 85 to 445 s each on 8 vCPUs (AMD EPYC, Intel Xeon).", "PBEsol relaxation in VASP (4 atoms): 291 s on 16 vCPUs (Intel Xeon).", "PBEsol relaxation in VASP, 8 runs (24 to 40 atoms): 451 to 2,778 s each on 32 vCPUs (AMD EPYC, Intel Xeon).", "LDA relaxation in VASP, 3 runs (4 atoms): 116 to 412 s each on 8 vCPUs (AMD EPYC, Intel Xeon).", "LDA relaxation in VASP (4 atoms): 335 s on 16 vCPUs (AMD EPYC).", "LDA relaxation in VASP, 8 runs (24 to 40 atoms): 411 to 4,098 s each on 32 vCPUs (AMD EPYC, Intel Xeon)."]}